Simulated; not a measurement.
{"formula": "NaLi5At6", "space_group": "C2/m", "property": "orbital make-up of the electronic states", "method": {"name": "r²SCAN+rVV10, with Löwdin's projections of the states", "program": "our DFT code", "known_error": "In our tests on 61 crystals, our DFT code and VASP agreed within 0.05 eV on a centre and 1 point on a share nine times in ten, but another choice of orbitals often changes a share by 10 to 60% of itself, and typically moves a centre by 0.1 eV, or by 0.3 for an early metal's d and 0.7 for a metal's p."}, "notes": ["Our DFT code projects the states on free atoms' orbitals, made orthogonal by Löwdin's method, and our own script averages over energy, so counts and shares are approximate.", "A shell's centre is the mean energy of the middle 80% of its filled states, over all its element's atoms, and its marks are the means around their 10% and 90% points. Its count includes its share of the bonds, so a formally empty shell has one too.", "Energies are from the valence-band top, and states are counted down to −17 eV. A shell may have gaps between its marks, so its centre is a mean and needn't be a level. Weight in a distant band can pull a mark far out, and the centre too.", "The shares of the highest filled and the lowest empty state are means over any states that are degenerate with them. Those within 0.3 eV can differ, since a flatter band nearby can outweigh that state.", "These states are calculated without spin–orbit coupling, which would split At 6p.", "The remaining notes are on the crystal's structure and ground state.", "Nearly all the compounds of At from which the hull is built are copies of like elements' compounds, so a missing competing phase is likelier than usual.", "Spin–orbit coupling, left out unless a result names it, is strong in At. In our r²SCAN tests it raised four astatides' formation energies by 0.2 eV per At atom, lowered KAtF₄'s by as much, and narrowed the astatides' gaps by up to 0.9 eV.", "The gap in r²SCAN+rVV10 is typically 20 to 30% too narrow, by our tests.", "With spin–orbit coupling a gap in r²SCAN+rVV10 is usually too narrow, so it needn't be nearer the real one than the gap without."], "caution": "Some of these results are doubtful; see the notes after them.", "values": {"filled_shells": {"At 6p": {"electrons_per_atom": 5.7, "centre_eV": -1.37, "lower_mark_eV": -2.7, "upper_mark_eV": -0.3}}, "shares_within_0.3_eV_of_the_valence_band_top_percent": {"At 6p": 99, "the rest": 1}, "shares_within_0.3_eV_of_the_conduction_band_bottom_percent": {"At 6p": 4, "the rest": 96}, "shares_of_the_highest_filled_state_percent": {"At 6p": 99, "the rest": 1}, "shares_of_the_lowest_empty_state_percent": {"the rest": 100}}, "structure": {"cell": {"a": 7.646, "b": 13.25, "c": 7.637, "beta": 109.47}, "sites": [["Na", "2a", 0, 0, 0], ["Li", "2d", 0, 0.5, 0.5], ["Li", "4g", 0, 0.3319, 0], ["Li", "4h", 0, 0.1651, 0.5], ["At", "4i", 0.2573, 0, 0.7416], ["At", "8j", 0.2427, 0.3282, 0.746]], "relaxed_in": "r²SCAN+rVV10", "starting_structure": "a guess, made by putting other elements into another crystal's structure, with its cell estimated from like compounds, by learned potentials and a fit to DFT's volumes"}, "ground_state": {"method": "r²SCAN+rVV10", "program": "our DFT code", "energy_above_hull_meV_per_atom": 5, "magnetic_order": "none"}, "notes_on_the_results": {"notes": ["The rest of the states lies in shells that aren't named, such as most elements' outer s, or in no orbital, as between the atoms. At the conduction-band bottom it is so large that the named shells are a poor description. Most metals' empty p shells aren't projected on, so their neighbours' counts and shares take in part of that weight."]}, "run_times": {"this_property": ["Our DFT code, r²SCAN+rVV10 single point with density of states (12 atoms, 4×4×4 k-mesh, 648-point k-mesh for the density of states): 60 s on 16 vCPUs (Intel Xeon)."]}}